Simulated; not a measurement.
{"title": "A molecule breaks one of a surface atom's bonds (the etchant: HCl; the proton's relay: none; the surface: amorphous Si₂N₂O with 1.7 NH₂, 3.4 OH and 3.4 NH per nm²; the site: 2; the bond: to *O (a back bond); the atom's end groups: F₃; the atom's bonds to the solid: 1; the earlier steps: 2 × HF)", "sort": "a molecule breaks one of a surface atom's bonds", "series": [{"series": "A molecule breaks one of a surface atom's bonds (the proton's relay: none; the surface: amorphous Si₂N₂O with 1.7 NH₂, 3.4 OH and 3.4 NH per nm²; the site: 2; the bond: to *O (a back bond); the atom's end groups: F₃; the atom's bonds to the solid: 1; the earlier steps: 2 × HF)", "what_changes": "the etchant", "here": "HCl"}, {"series": "A molecule breaks one of a surface atom's bonds (the etchant: HCl; the proton's relay: none; the atom's end groups: F₃; the atom's bonds to the solid: 1; the earlier steps: 2 × HF; the kind of bond: one to the solid)", "what_changes": "the surface and its site", "here": "amorphous Si₂N₂O with 1.7 NH₂, 3.4 OH and 3.4 NH per nm²; site 2; (*O)SiF₃; bond to *O (a back bond)"}, {"series": "A molecule breaks one of a surface atom's bonds (the etchant: HCl; the proton's relay: none; the surface: amorphous Si₂N₂O with 1.7 NH₂, 3.4 OH and 3.4 NH per nm²; the site: 2; the atom's end groups at first: F; the kind of bond: one to the solid; the earlier steps' gas: HF)", "what_changes": "the number of earlier steps on that atom, and where an atom has unlike bonds the one that breaks", "here": "2, (*O)SiF₃, bond to *O (a back bond)"}], "method": "The structures were to be converged with r²SCAN+rVV10 on a slab, in VASP 6.6.1, after any search for them with a learned potential.", "no_result": "An earlier step's product didn't relax, or didn't hold together, in DFT. ", "run_times": ["r²SCAN+rVV10 relaxation in VASP, with the learned potential PET-MAD choosing the steps (113 atoms): 473 s on 16 vCPUs (AMD EPYC).", "r²SCAN+rVV10 single point in VASP, after a rough start in RPBE, 3 runs (113 to 115 atoms): 223 to 973 s each on 32 vCPUs (AMD EPYC, Intel Xeon).", "search for the lowest product with the learned potential PET-MAD and D3(BJ) (115 atoms): 600 s on 16 vCPUs (AMD EPYC).", "r²SCAN+rVV10 relaxation in VASP, with the learned potential PET-MAD choosing the steps, 2 runs (113 to 115 atoms): 249 to 368 s each on 32 vCPUs (AMD EPYC).", "r²SCAN+rVV10 relaxation of a molecule in VASP, with the learned potential PET-MAD choosing the steps (2 atoms): 112 s on 8 vCPUs (AMD EPYC).", "r²SCAN+rVV10 single point of a molecule in VASP, after a rough start in RPBE (2 atoms): 94 s on 8 vCPUs (AMD EPYC)."]}